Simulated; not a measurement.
{"material": "Pnma GdAlO₃(100) on F-43m CdS(110)", "family": "junctions of semiconductors and insulators", "design": {"substrate": "CdS F-43m", "film": "GdAlO3", "fit": 1}, "method": "One abrupt interface between two stoichiometric slabs in vacuum, at 0 K, with the film strained to the substrate. Indices are on the axes of each space group's standard setting. Each crystal was relaxed beforehand in r²SCAN+rVV10 in VASP. The learned potential PET-MAD ranked its faces and endings, and with D3 chose the arrangement, and but for magnetic metals and some other magnets set the film's thinning and inner displacements and each slab's far face, which DFT holds as they are. r²SCAN+rVV10 in our DFT code (PAW, 480 eV, dipole correction) relaxed up to 6 Å on each side of the interface, and the same atoms of each slab alone, for up to three pairs of endings. The values are those of the pair with the highest work of separation less the cost of its two cuts, which is the potential's. Band edges are those of the unstrained bulk crystals in HSE06, plus any spin–orbit shift from r²SCAN in VASP, lined up by the atoms' potentials in each slab's middle, and followed to the interface along any field there.", "check_against_measurements": {"summary": "The valence offsets were compared with published measurements on 103 pairs, whatever face was measured, and the conduction offsets on 40, many of them derived from measured gaps. They were 0.91 and 0.93 eV off (root mean square). Half of the valence offsets were within 0.38 eV, but 19 missed by over 1 eV, and the worst by 3.9 eV. Sorted afterwards, those with a face that is said to be made neutral by a partly filled plane, or with a warning of a field, did no better than predicting no change, and those with a gap of over 6 eV were about 1.2 eV off. The work and the dipole are unchecked. About a fifth of the library was added after this comparison: most of its magnets, ordered alloys and semimetals, every crystal of over 24 atoms, and those with Pr, Nd or a noble gas.", "properties": {"valence offset": {"bar": "missed, with a mean error in a change of 0.92 eV, against a bar of 0.35 and 1.76 for predicting no change", "least_change_taken_as_resolved": "0.95 eV"}, "conduction offset": {"bar": "missed, with a mean error in a change of 0.70 eV, against a bar of 0.35 and 1.42 for predicting no change", "least_change_taken_as_resolved": "0.95 eV"}}}, "known_limit": "Where our DFT code holds a lanthanide's 4f shell in the core, it uses pslibrary's PAW files with an added f projector. That projector was set by agreement with VASP, so a repeat in VASP isn't wholly independent. Our DFT code often warns that a k-mesh, which is shifted off Γ, lacks the crystal's symmetry. For 107 bulk crystals with that warning, the HSE06 gaps were within 0.1 eV of VASP's. Its effect on the slabs is untested.", "warnings": ["The 4f electrons of Gd are held in the core, as for a trivalent atom, by pslibrary's PAW files with an added f projector that was set by agreement with VASP.", "Nothing tests whether the two crystals would react, or whether this interface could be grown. Other faces, endings or oxygen contents can give very different values."], "substrate": {"formula": "CdS", "space_group": "F-43m", "lattice_lengths_A": [5.862, 5.862, 5.862], "face": "(110)", "cells_in_the_ending": 1, "outer_planes_before_relaxing": "CdS, CdS at 2.1 Å", "hse06_gap_eV": 2.11, "r2scan_rvv10_gap_without_spin_orbit_coupling_eV": 1.5, "spin_orbit_coupling_included": true, "bare_ionisation_energy_eV": 6.7, "bare_electron_affinity_eV": 4.59}, "film": {"formula": "GdAlO3", "space_group": "Pnma", "lattice_lengths_A": [5.278, 7.403, 5.214], "face": "(100)", "cells_in_the_ending": 1, "outer_planes_before_relaxing": "O₂, GdAl₂O₂ at 1.1 Å, Gd at 1.3 Å, O₂ at 2.3 Å", "note": "The lattice lengths are the unstrained crystal's, and the bare levels the strained film's.", "hse06_gap_eV": 6.84, "r2scan_rvv10_gap_without_spin_orbit_coupling_eV": 5.81, "spin_orbit_coupling_included": true, "bare_ionisation_energy_eV": 7.62, "bare_electron_affinity_eV": 0.79}, "fit": "2 cells of GdAlO₃(100) on 3 of CdS(110), with [010] along [1-1-2], in 72.9 Å² and 206 atoms; the film is strained by −2.6% and −3.0% in the plane and +2.9% along its normal", "values": {"valence_offset_eV": -1.61, "conduction_offset_eV": 3.12, "work_of_separation_J_per_m2": 0.68, "shortest_distance_across_A": 2.21, "interface_dipole_eV": -0.68, "alignment": "straddling (type I), with the lower conduction edge in CdS and the higher valence edge in CdS"}, "standard_errors": {}, "definitions": {"valence_offset_eV": "The film's valence edge less the substrate's.", "conduction_offset_eV": "The film's conduction edge less the substrate's.", "work_of_separation_J_per_m2": "The energy to part the interface into two relaxed slabs, with the film still strained.", "shortest_distance_across_A": "The shortest distance between an atom of the substrate and one of the film.", "interface_dipole_eV": "How far joining raises the film's levels against the substrate's, from where a common vacuum level puts them."}, "search": ["the learned potential PET-MAD, with D3's dispersion, relaxed 32 placings, and has a work of separation of 0.70 J/m² for this one", "CdS ends, before relaxing and in one cell of its face, in CdS, CdS at 2.1 Å", "GdAlO₃ ends, before relaxing and in one cell of its face, in O₂, GdAl₂O₂ at 1.1 Å, Gd at 1.3 Å, O₂ at 2.3 Å", "the potential has no spin, and was given Y in place of Gd"], "other_endings": [], "bonding": "shortest distance across 2.21 Å (O–Cd, the film's atom first); contacts within 1.17 times their covalent radii and 0.7 Å of both atoms' shortest: O–Cd 1.4 per nm² at 2.21 Å, Gd–S 2.7 per nm² at 2.79–2.92 Å", "structure": {"cell_A": [[4.145, 5.862, 0.0], [-8.29, 5.862, 0.0], [0.0, 0.0, 56.0]], "symbols": "Cd S Cd S Cd S Cd S Cd S Cd S Cd S Cd S Cd S Cd S Cd S Cd S Cd S Cd S Cd S Cd S Cd S Cd S Cd S Cd S Cd S Cd S Cd S Cd S Cd S Cd S Cd S Cd S Cd S Cd S Cd S Cd S Cd S O O Gd O Al Al O Gd O O O O Gd O Al Al O Gd O O O O Gd O Al Al O Gd O O O O Gd O Al Al O Gd O O O O Gd O Al Al O Gd O O O O Gd O Al Al O Gd O O O O Gd O Al Al O Gd O O O O Gd O Al Al O Gd O O O O Gd O Al Al O Gd O O O O Gd O Al Al O Gd O O O O Gd O Al Al O Gd O O O O Gd O Al Al O Gd O O O O Gd O Al Al O Gd O O O O Gd O Al Al O Gd O O", "substrate_atoms": 66, "positions_from_the_learned_potential_A": [[-4.14, 6.3, 8.16], [-2.06, 7.45, 7.51], [-2.07, 8.83, 9.61], [-4.14, 10.28, 9.78], [-4.14, 5.91, 11.84], [-2.07, 7.37, 11.75], [-2.07, 8.79, 13.85], [-4.15, 10.26, 13.85], [-4.15, 5.86, 15.92], [-2.07, 7.33, 15.92], [-2.07, 8.79, 18.0], [-4.15, 10.26, 18.0], [-4.15, 5.86, 20.07], [-2.07, 7.33, 20.07], [-2.07, 8.79, 22.14], [-4.15, 10.26, 22.14], [-4.1, 5.78, 24.31], [-2.08, 7.37, 24.24], [-1.81, 8.8, 26.32], [-3.97, 10.13, 26.0], [-4.35, 6.7, 28.44], [-1.85, 7.43, 28.47], [0.01, 0.44, 8.16], [-6.21, 7.45, 7.51], [2.08, 2.96, 9.61], [0.01, 4.42, 9.78], [0.0, 0.05, 11.84], [-6.21, 7.37, 11.75], [2.07, 2.93, 13.85], [0.0, 4.4, 13.85], [0.0, 0.0, 15.92], [-6.22, 7.33, 15.92], [2.07, 2.93, 18.0], [0.0, 4.4, 18.0], [0.0, 0.0, 20.07], [-6.22, 7.33, 20.07], [2.07, 2.93, 22.14], [0.0, 4.4, 22.14], [-0.03, 0.11, 24.08], [-6.17, 7.29, 24.16], [2.05, 3.14, 26.03], [-0.22, 4.27, 26.08], [-7.95, 6.19, 27.46], [-6.5, 7.92, 28.25], [0.01, 6.3, 8.16], [-2.06, 1.59, 7.51], [-2.07, 2.96, 9.61], [-4.14, 4.42, 9.78], [0.0, 5.91, 11.84], [-2.07, 1.51, 11.75], [-2.07, 2.93, 13.85], [-4.15, 4.4, 13.85], [0.0, 5.86, 15.92], [-2.07, 1.47, 15.92], [-2.07, 2.93, 18.0], [-4.15, 4.4, 18.0], [0.0, 5.86, 20.07], [-2.07, 1.47, 20.07], [-2.07, 2.93, 22.14], [-4.15, 4.4, 22.14], [-0.04, 5.91, 24.15], [2.01, 7.37, 24.25], [-2.28, 2.83, 26.49], [-4.1, 4.64, 26.61], [-0.17, 5.55, 28.16], [2.11, 6.69, 28.02], [-4.4, 4.23, 48.49], [-2.18, 7.38, 48.49], [-3.96, 6.28, 47.9], [-3.67, 10.47, 47.8], [-5.11, 9.39, 47.48], [-7.28, 6.32, 47.48], [-2.09, 4.96, 47.63], [-1.92, 9.24, 47.34], [-5.74, 5.7, 46.48], [-4.01, 8.15, 46.48], [-3.97, 3.73, 45.9], [-1.57, 7.14, 45.9], [-6.0, 7.72, 45.21], [-2.29, 9.49, 44.99], [-2.98, 7.8, 44.87], [-5.06, 4.85, 44.87], [-3.68, 6.08, 44.76], [0.08, 7.82, 44.5], [-6.1, 5.98, 43.74], [-4.39, 8.4, 43.75], [-4.4, 4.01, 43.25], [-1.96, 7.45, 43.25], [-4.07, 6.36, 42.47], [-3.67, 10.46, 42.27], [-5.05, 9.25, 42.16], [-7.12, 6.32, 42.16], [-2.29, 5.11, 42.05], [-1.88, 9.21, 41.84], [-5.72, 5.69, 41.03], [-3.99, 8.12, 41.03], [-3.99, 3.73, 40.57], [-1.58, 7.16, 40.56], [-6.03, 7.74, 39.76], [-2.29, 9.5, 39.55], [-2.98, 7.79, 39.44], [-5.05, 4.85, 39.44], [-3.67, 6.07, 39.33], [0.07, 7.83, 39.13], [-6.11, 5.98, 38.32], [-4.38, 8.41, 38.32], [-4.38, 4.02, 37.85], [-1.97, 7.45, 37.85], [-4.07, 6.36, 37.04], [-3.67, 10.46, 36.84], [-5.05, 9.25, 36.73], [-7.12, 6.32, 36.73], [-2.29, 5.11, 36.62], [-1.88, 9.21, 36.41], [-5.71, 5.71, 35.64], [-4.0, 8.12, 35.64], [-4.0, 3.73, 35.13], [-1.57, 7.17, 35.12], [-6.05, 7.75, 34.38], [-2.29, 9.5, 34.16], [-2.98, 7.8, 34.03], [-5.05, 4.84, 34.02], [-3.67, 6.08, 33.91], [0.04, 7.84, 33.66], [-6.13, 5.96, 32.98], [-4.4, 8.46, 33.02], [-4.4, 4.0, 32.38], [-1.97, 7.46, 32.36], [-4.06, 6.35, 31.67], [-3.76, 10.55, 31.24], [-5.01, 9.13, 31.43], [-6.96, 6.27, 31.38], [-2.35, 5.14, 31.13], [-1.96, 9.18, 30.75], [-5.63, 5.5, 30.31], [-3.91, 8.16, 30.39], [-0.26, 1.3, 48.49], [1.97, 4.45, 48.49], [0.19, 3.35, 47.9], [0.47, 7.54, 47.8], [-0.96, 6.46, 47.48], [-3.13, 3.39, 47.48], [-6.23, 7.89, 47.63], [2.22, 6.31, 47.34], [-1.6, 2.77, 46.48], [0.13, 5.22, 46.48], [0.17, 0.8, 45.9], [2.58, 4.21, 45.9], [-1.85, 4.79, 45.21], [1.86, 6.56, 44.99], [1.16, 4.87, 44.87], [-0.92, 1.92, 44.87], [0.47, 3.15, 44.76], [-4.07, 10.75, 44.5], [-1.95, 3.04, 43.74], [-0.24, 5.46, 43.75], [-0.25, 1.07, 43.25], [2.18, 4.52, 43.25], [0.07, 3.43, 42.47], [0.47, 7.53, 42.27], [-0.91, 6.32, 42.16], [-2.98, 3.39, 42.16], [-6.43, 8.04, 42.05], [2.26, 6.28, 41.84], [-1.58, 2.76, 41.03], [0.15, 5.19, 41.03], [0.15, 0.8, 40.57], [2.56, 4.23, 40.56], [-1.88, 4.81, 39.76], [1.86, 6.57, 39.55], [1.17, 4.85, 39.44], [-0.91, 1.92, 39.44], [0.47, 3.14, 39.33], [-4.07, 10.76, 39.13], [-1.97, 3.05, 38.32], [-0.24, 5.48, 38.32], [-0.23, 1.09, 37.85], [2.18, 4.52, 37.85], [0.07, 3.43, 37.04], [0.47, 7.53, 36.84], [-0.91, 6.32, 36.73], [-2.98, 3.39, 36.73], [-6.43, 8.04, 36.62], [2.26, 6.28, 36.41], [-1.55, 2.77, 35.64], [0.14, 5.19, 35.62], [0.15, 0.8, 35.12], [2.57, 4.24, 35.11], [-1.88, 4.82, 34.39], [1.86, 6.56, 34.13], [1.17, 4.86, 33.98], [-0.91, 1.92, 34.0], [0.47, 3.15, 33.86], [-4.1, 10.79, 33.65], [-2.01, 3.06, 33.02], [-0.26, 5.5, 32.95], [-0.25, 1.05, 32.33], [2.2, 4.54, 32.31], [0.14, 3.38, 31.54], [0.32, 7.66, 31.28], [-0.9, 6.21, 31.39], [-2.84, 3.43, 31.44], [-6.4, 7.99, 31.26], [2.15, 6.45, 30.76], [-1.56, 2.69, 30.44], [0.24, 5.25, 30.32]], "relaxed_positions_A": [[-4.14, 6.3, 8.16], [-2.06, 7.45, 7.51], [-2.07, 8.83, 9.61], [-4.14, 10.28, 9.78], [-4.14, 5.91, 11.84], [-2.07, 7.37, 11.75], [-2.07, 8.79, 13.85], [-4.15, 10.26, 13.85], [-4.15, 5.86, 15.92], [-2.07, 7.33, 15.92], [-2.07, 8.79, 18.0], [-4.15, 10.26, 18.0], [-4.15, 5.86, 20.07], [-2.07, 7.33, 20.07], [-2.07, 8.79, 22.14], [-4.15, 10.26, 22.14], [-4.11, 5.77, 24.32], [-2.09, 7.35, 24.23], [-1.81, 8.76, 26.32], [-3.97, 10.1, 26.01], [-4.36, 6.7, 28.49], [-1.87, 7.39, 28.46], [0.01, 0.44, 8.16], [-6.21, 7.45, 7.51], [2.08, 2.96, 9.61], [0.01, 4.42, 9.78], [0.0, 0.05, 11.84], [-6.21, 7.37, 11.75], [2.07, 2.93, 13.85], [0.0, 4.4, 13.85], [0.0, 0.0, 15.92], [-6.22, 7.33, 15.92], [2.07, 2.93, 18.0], [0.0, 4.4, 18.0], [0.0, 0.0, 20.07], [-6.22, 7.33, 20.07], [2.07, 2.93, 22.14], [0.0, 4.4, 22.14], [-0.03, 0.1, 24.1], [-6.17, 7.29, 24.16], [2.05, 3.14, 26.03], [-0.22, 4.26, 26.07], [-7.94, 6.16, 27.48], [-6.5, 7.92, 28.26], [0.01, 6.3, 8.16], [-2.06, 1.59, 7.51], [-2.07, 2.96, 9.61], [-4.14, 4.42, 9.78], [0.0, 5.91, 11.84], [-2.07, 1.51, 11.75], [-2.07, 2.93, 13.85], [-4.15, 4.4, 13.85], [0.0, 5.86, 15.92], [-2.07, 1.47, 15.92], [-2.07, 2.93, 18.0], [-4.15, 4.4, 18.0], [0.0, 5.86, 20.07], [-2.07, 1.47, 20.07], [-2.07, 2.93, 22.14], [-4.15, 4.4, 22.14], [-0.04, 5.9, 24.15], [2.01, 7.35, 24.24], [-2.28, 2.82, 26.48], [-4.11, 4.61, 26.6], [-0.17, 5.52, 28.18], [2.11, 6.67, 27.98], [-4.39, 4.25, 48.57], [-2.17, 7.4, 48.56], [-3.95, 6.3, 47.98], [-3.66, 10.49, 47.88], [-5.1, 9.41, 47.56], [-7.27, 6.34, 47.56], [-2.08, 4.97, 47.71], [-1.91, 9.26, 47.42], [-5.73, 5.72, 46.56], [-4.0, 8.17, 46.56], [-3.96, 3.75, 45.98], [-1.56, 7.16, 45.97], [-5.99, 7.74, 45.28], [-2.28, 9.51, 45.06], [-2.97, 7.82, 44.95], [-5.05, 4.87, 44.95], [-3.67, 6.1, 44.84], [0.09, 7.84, 44.58], [-6.09, 5.99, 43.82], [-4.38, 8.41, 43.82], [-4.38, 4.02, 43.32], [-1.95, 7.47, 43.33], [-4.06, 6.38, 42.54], [-3.66, 10.48, 42.34], [-5.04, 9.27, 42.23], [-7.11, 6.34, 42.23], [-2.28, 5.12, 42.12], [-1.87, 9.23, 41.92], [-5.71, 5.71, 41.11], [-3.98, 8.14, 41.1], [-3.98, 3.75, 40.64], [-1.57, 7.18, 40.64], [-6.02, 7.76, 39.83], [-2.28, 9.52, 39.62], [-2.97, 7.8, 39.51], [-5.04, 4.87, 39.51], [-3.66, 6.09, 39.41], [0.08, 7.85, 39.2], [-6.1, 6.0, 38.39], [-4.37, 8.43, 38.39], [-4.37, 4.03, 37.92], [-1.96, 7.47, 37.93], [-4.06, 6.38, 37.11], [-3.66, 10.48, 36.91], [-5.04, 9.27, 36.8], [-7.11, 6.34, 36.8], [-2.28, 5.12, 36.69], [-1.87, 9.23, 36.49], [-5.73, 5.72, 35.68], [-4.0, 8.17, 35.69], [-3.99, 3.77, 35.2], [-1.58, 7.19, 35.2], [-6.04, 7.77, 34.42], [-2.25, 9.49, 34.19], [-2.97, 7.82, 34.09], [-5.05, 4.86, 34.08], [-3.7, 6.12, 34.0], [0.05, 7.87, 33.71], [-6.12, 5.94, 33.0], [-4.35, 8.48, 33.03], [-4.36, 4.02, 32.43], [-1.96, 7.45, 32.41], [-4.05, 6.37, 31.71], [-3.79, 10.6, 31.22], [-4.99, 9.15, 31.46], [-6.94, 6.29, 31.42], [-2.31, 5.14, 31.16], [-1.93, 9.19, 30.76], [-5.63, 5.52, 30.31], [-3.91, 8.19, 30.4], [-0.25, 1.32, 48.57], [1.98, 4.47, 48.56], [0.2, 3.37, 47.98], [0.48, 7.56, 47.88], [-0.95, 6.48, 47.56], [-3.12, 3.41, 47.56], [-6.22, 7.9, 47.71], [2.23, 6.32, 47.42], [-1.59, 2.79, 46.56], [0.14, 5.24, 46.56], [0.18, 0.82, 45.98], [2.59, 4.23, 45.97], [-1.84, 4.81, 45.28], [1.87, 6.58, 45.06], [1.18, 4.88, 44.95], [-0.91, 1.94, 44.95], [0.48, 3.17, 44.84], [-4.06, 10.77, 44.58], [-1.94, 3.06, 43.82], [-0.23, 5.48, 43.82], [-0.24, 1.09, 43.32], [2.19, 4.54, 43.33], [0.08, 3.45, 42.54], [0.48, 7.55, 42.34], [-0.9, 6.34, 42.23], [-2.97, 3.41, 42.23], [-6.42, 8.06, 42.12], [2.27, 6.3, 41.92], [-1.57, 2.78, 41.11], [0.16, 5.21, 41.1], [0.16, 0.81, 40.64], [2.57, 4.25, 40.64], [-1.87, 4.83, 39.83], [1.87, 6.59, 39.62], [1.18, 4.87, 39.51], [-0.9, 1.94, 39.51], [0.48, 3.15, 39.41], [-4.06, 10.78, 39.2], [-1.96, 3.07, 38.39], [-0.22, 5.5, 38.39], [-0.22, 1.1, 37.92], [2.19, 4.54, 37.93], [0.08, 3.45, 37.11], [0.48, 7.55, 36.91], [-0.9, 6.34, 36.8], [-2.97, 3.41, 36.8], [-6.42, 8.06, 36.69], [2.27, 6.3, 36.49], [-1.58, 2.79, 35.68], [0.15, 5.24, 35.67], [0.15, 0.84, 35.19], [2.56, 4.25, 35.18], [-1.88, 4.84, 34.43], [1.9, 6.56, 34.16], [1.18, 4.88, 34.04], [-0.9, 1.94, 34.06], [0.45, 3.19, 33.94], [-4.09, 10.81, 33.7], [-1.99, 3.04, 33.03], [-0.22, 5.53, 32.97], [-0.22, 1.08, 32.38], [2.21, 4.53, 32.37], [0.13, 3.4, 31.6], [0.29, 7.7, 31.27], [-0.88, 6.22, 31.42], [-2.83, 3.43, 31.46], [-6.37, 7.99, 31.3], [2.19, 6.44, 30.77], [-1.58, 2.7, 30.43], [0.26, 5.28, 30.33]], "largest_force_eV_per_A": 0.071}, "notes_on_the_results": {"warnings": ["In the slab of GdAlO₃, the elements' potentials have shifted from the bulk's by amounts that differ by 0.51 eV, and their mean places its edges."]}, "run_times": ["structure search with the learned potential PET-MAD and D3 (206 atoms): 645 s on 16 vCPUs (AMD EPYC).", "r²SCAN+rVV10 potentials and edges of a bulk crystal in our DFT code (2 atoms): 13 s on 16 vCPUs (Intel Xeon).", "HSE06 band edges of a bulk crystal in our DFT code (2 atoms): 7 s on 16 vCPUs (Intel Xeon).", "r²SCAN+rVV10 potentials and edges of a bulk crystal in our DFT code (20 atoms): 5 s on 16 vCPUs (AMD EPYC).", "HSE06 band edges of a bulk crystal in our DFT code (20 atoms): 28 s on 16 vCPUs (AMD EPYC).", "r²SCAN+rVV10 relaxation of a slab in our DFT code, 2 runs (140 to 206 atoms): 699 to 3,800 s each on 16 vCPUs (Intel Xeon).", "r²SCAN+rVV10 single point of a slab in our DFT code, 2 runs (140 to 206 atoms): 124 to 1,737 s each on 16 vCPUs (AMD EPYC, Intel Xeon).", "r²SCAN+rVV10 relaxation of a slab in our DFT code (66 atoms): 24 s on 16 vCPUs (AMD EPYC).", "r²SCAN+rVV10 single point of a slab in our DFT code (66 atoms): 40 s on 16 vCPUs (Intel Xeon)."]}